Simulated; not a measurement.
{"material": "F-43m AlP(110) on Pm-3m SrTiO₃(110)", "family": "junctions of semiconductors and insulators", "design": {"substrate": "SrTiO3", "film": "AlP", "fit": 1}, "method": "One abrupt interface between two stoichiometric slabs in vacuum, at 0 K, with the film strained to the substrate. Indices are on the axes of each space group's standard setting. Each crystal was relaxed beforehand in r²SCAN+rVV10 in VASP. The learned potential PET-MAD ranked its faces and endings, and with D3 chose the arrangement, and but for magnetic metals and some other magnets set the film's thinning and inner displacements and each slab's far face, which DFT holds as they are. r²SCAN+rVV10 in our DFT code (PAW, 480 eV, dipole correction) relaxed up to 6 Å on each side of the interface, and the same atoms of each slab alone, for up to three pairs of endings. The values are those of the pair with the highest work of separation less the cost of its two cuts, which is the potential's less what the bare slabs gain in DFT. Band edges are those of the unstrained bulk crystals in HSE06, plus any spin–orbit shift from r²SCAN in VASP, lined up by the atoms' potentials in each slab's middle, and followed to the interface along any field there.", "check_against_measurements": {"summary": "The valence offsets were compared with published measurements on 103 pairs, whatever face was measured, and the conduction offsets on 40, many of them derived from measured gaps. They were 0.91 and 0.93 eV off (root mean square). Half of the valence offsets were within 0.38 eV, but 19 missed by over 1 eV, and the worst by 3.9 eV. Sorted afterwards, those with a face that is said to be made neutral by a partly filled plane, or with a warning of a field, did no better than predicting no change, and those with a gap of over 6 eV were about 1.2 eV off. The work and the dipole are unchecked. About a fifth of the library was added after this comparison: most of its magnets, ordered alloys and semimetals, every crystal of over 24 atoms, and those with Pr, Nd or a noble gas.", "properties": {"valence offset": {"bar": "missed, with a mean error in a change of 0.92 eV, against a bar of 0.35 and 1.76 for predicting no change", "least_change_taken_as_resolved": "0.95 eV"}, "conduction offset": {"bar": "missed, with a mean error in a change of 0.70 eV, against a bar of 0.35 and 1.42 for predicting no change", "least_change_taken_as_resolved": "0.95 eV"}}}, "known_limit": "Our DFT code often warns that a k-mesh, which is shifted off Γ, lacks the crystal's symmetry. For 107 bulk crystals with that warning, the HSE06 gaps were within 0.1 eV of VASP's. Its effect on the slabs is untested.", "warnings": ["Nothing tests how far the two crystals would react in time, or whether this interface could be grown. Other faces, endings or oxygen contents can give very different values."], "caution": "Some of these results are doubtful; see the notes after them.", "substrate": {"formula": "SrTiO3", "space_group": "Pm-3m", "lattice_lengths_A": [3.902, 3.902, 3.902], "face": "(110)", "cells_in_the_ending": 1, "outer_planes_before_relaxing": "O, SrTiO at 1.4 Å, O₂ at 2.8 Å (the cut goes through a plane of O₂, and leaves it partly filled, with O)", "on_the_relaxed_bare_face": "each element's outermost atom lies at a depth of 0.0 Å for O, 1.0 Å for Ti and 1.0 Å for Sr", "hse06_gap_eV": 3.34, "r2scan_rvv10_gap_without_spin_orbit_coupling_eV": 2.27, "spin_orbit_coupling_included": true, "bare_ionisation_energy_eV": 7.16, "bare_electron_affinity_eV": 3.83}, "film": {"formula": "AlP", "space_group": "F-43m", "lattice_lengths_A": [5.464, 5.464, 5.464], "face": "(110)", "cells_in_the_ending": 1, "outer_planes_before_relaxing": "AlP, AlP at 1.9 Å", "on_the_relaxed_bare_face": "each element's outermost atom lies at a depth of 0.0 Å for P and 0.6 Å for Al", "note": "The lattice lengths are the unstrained crystal's, and the bare levels the strained film's.", "hse06_gap_eV": 2.27, "r2scan_rvv10_gap_without_spin_orbit_coupling_eV": 1.86, "spin_orbit_coupling_included": false, "bare_ionisation_energy_eV": 6.34, "bare_electron_affinity_eV": 4.08}, "fit": "1 cell of AlP(110) on 1 of SrTiO₃(110), with [1-10] along [001], in 21.5 Å² and 55 atoms; the film is strained by +1.0% and +1.0% in the plane and −0.5% along its normal", "values": {"valence_offset_eV": 2.91, "conduction_offset_eV": 1.84, "work_of_separation_J_per_m2": 1.73, "shortest_distance_across_A": 1.83, "interface_dipole_eV": 2.09, "alignment": "staggered (type II), with the lower conduction edge in SrTiO₃ and the higher valence edge in AlP"}, "standard_errors": {"valence_offset_eV": 0.2, "conduction_offset_eV": 0.2, "interface_dipole_eV": 0.2}, "definitions": {"valence_offset_eV": "The film's valence edge less the substrate's.", "conduction_offset_eV": "The film's conduction edge less the substrate's.", "work_of_separation_J_per_m2": "The energy to part the interface into two relaxed slabs, with the film still strained.", "shortest_distance_across_A": "The shortest distance between an atom of the substrate and one of the film.", "interface_dipole_eV": "How far joining raises the film's levels against the substrate's, from where a common vacuum level puts them.", "standard_errors": "Rough allowances for tied endings, a field in a slab, charge in r²SCAN's bands or a semimetal's gap on the k-mesh. They aren't statistical, and leave out the method's own error."}, "search": ["the learned potential PET-MAD, with D3's dispersion, relaxed 32 placings, and has a work of separation of 1.80 J/m² for this one", "SrTiO₃ ends, before relaxing and in one cell of its face, in O, SrTiO at 1.4 Å, O₂ at 2.8 Å (the cut goes through a plane of O₂, and leaves it partly filled, with O)", "AlP ends, before relaxing and in one cell of its face, in AlP, AlP at 1.9 Å"], "other_endings": [], "bonding": "shortest distance across 1.83 Å (Al–O, the film's atom first); contacts within 1.17 times their covalent radii and 0.7 Å of both atoms' shortest: Al–O 4.6 per nm² at 1.83 Å, P–Sr 4.6 per nm² at 3.06 Å", "structure": {"cell_A": [[3.902, 0.0, 0.0], [0.0, 5.518, 0.0], [0.0, 0.0, 51.2]], "symbols": "O Sr Ti O O O Sr Ti O O O Sr Ti O O O Sr Ti O O O Sr Ti O O O Sr Ti O O O Sr Ti O O Al P Al P Al P Al P Al P Al P Al P Al P Al P Al P", "substrate_atoms": 35, "positions_from_the_learned_potential_A": [[1.95, 4.44, 6.7], [0.0, 0.07, 7.78], [1.95, 3.03, 7.73], [0.0, 2.6, 7.61], [1.95, 1.2, 9.02], [1.95, 3.96, 9.28], [0.0, 2.79, 10.55], [1.95, 0.07, 10.51], [0.0, 5.5, 10.51], [1.95, 4.14, 11.9], [1.95, 1.38, 11.9], [0.0, 0.0, 13.28], [1.95, 2.76, 13.28], [0.0, 2.76, 13.28], [1.95, 1.38, 14.66], [1.95, 4.14, 14.66], [0.0, 2.76, 16.04], [1.95, 0.0, 16.04], [0.0, 0.0, 16.04], [1.95, 4.14, 17.42], [1.95, 1.38, 17.42], [0.0, 0.0, 18.8], [1.95, 2.76, 18.8], [0.0, 2.76, 18.8], [1.95, 1.44, 20.31], [1.95, 4.2, 20.12], [3.89, 2.8, 21.43], [1.93, 0.0, 21.59], [0.01, 5.5, 21.57], [1.96, 3.84, 22.71], [1.97, 0.91, 23.3], [3.89, 5.28, 24.53], [1.88, 2.67, 24.08], [0.02, 2.59, 24.02], [1.97, 3.83, 25.56], [0.05, 5.37, 43.9], [2.0, 4.28, 44.5], [2.01, 3.02, 42.5], [0.05, 1.66, 42.41], [0.05, 0.25, 40.48], [2.0, 4.39, 40.52], [2.0, 3.03, 38.58], [0.05, 1.66, 38.58], [0.05, 0.27, 36.66], [2.0, 4.42, 36.66], [2.0, 3.03, 34.74], [0.05, 1.66, 34.74], [0.05, 0.27, 32.81], [2.0, 4.42, 32.81], [2.0, 3.02, 30.88], [0.05, 1.65, 30.9], [0.05, 0.28, 28.95], [2.0, 4.43, 28.99], [2.0, 2.95, 27.14], [0.05, 1.59, 27.04]], "relaxed_positions_A": [[1.95, 4.44, 6.7], [0.0, 0.07, 7.78], [1.95, 3.03, 7.73], [0.0, 2.6, 7.61], [1.95, 1.2, 9.02], [1.95, 3.96, 9.28], [0.0, 2.79, 10.55], [1.95, 0.07, 10.51], [0.0, 5.5, 10.51], [1.95, 4.14, 11.9], [1.95, 1.38, 11.9], [0.0, 0.0, 13.28], [1.95, 2.76, 13.28], [0.0, 2.76, 13.28], [1.95, 1.38, 14.66], [1.95, 4.14, 14.66], [0.0, 2.76, 16.04], [1.95, 0.0, 16.04], [0.0, 0.0, 16.04], [1.95, 4.14, 17.42], [1.95, 1.38, 17.42], [0.0, 0.0, 18.8], [1.95, 2.76, 18.8], [0.0, 2.76, 18.8], [1.95, 1.43, 20.28], [1.96, 4.19, 20.1], [3.89, 2.79, 21.44], [1.92, -0.01, 21.59], [0.01, 5.5, 21.54], [1.96, 3.85, 22.7], [1.96, 0.93, 23.26], [3.89, 5.3, 24.54], [1.88, 2.7, 24.1], [0.01, 2.62, 23.99], [1.97, 3.88, 25.53], [0.06, 5.39, 43.9], [2.01, 4.29, 44.5], [2.02, 3.04, 42.5], [0.06, 1.67, 42.41], [0.06, 0.27, 40.48], [2.01, 4.41, 40.51], [2.01, 3.04, 38.58], [0.06, 1.67, 38.58], [0.06, 0.28, 36.66], [2.01, 4.43, 36.66], [2.01, 3.04, 34.73], [0.06, 1.67, 34.73], [0.06, 0.28, 32.81], [2.01, 4.43, 32.81], [2.01, 3.04, 30.88], [0.06, 1.67, 30.89], [0.06, 0.31, 28.94], [2.01, 4.45, 28.97], [2.01, 2.99, 27.13], [0.06, 1.62, 26.99]], "largest_force_eV_per_A": 0.017}, "notes_on_the_results": {"warnings": ["SrTiO₃'s bare levels, and so the dipole, are those of its partly filled plane, and may be far from a real surface's. So may the line-up, where the crystals hardly bond.", "In r²SCAN's narrower gaps the two crystals' bands overlap, so charge that passes between them may make the offsets too small."]}, "run_times": ["structure search with the learned potential PET-MAD and D3 (55 atoms): 189 s on 16 vCPUs (AMD EPYC).", "r²SCAN+rVV10 potentials and edges of a bulk crystal in our DFT code, 2 runs (2 to 5 atoms): 4 to 12 s each on 16 vCPUs (AMD EPYC).", "HSE06 band edges of a bulk crystal in our DFT code, 2 runs (2 to 5 atoms): 4 to 5 s each on 16 vCPUs (AMD EPYC, Intel Xeon).", "r²SCAN+rVV10 relaxation of a slab in our DFT code, 3 runs (20 to 55 atoms): 18 to 69 s each on 16 vCPUs (AMD EPYC, Intel Xeon).", "r²SCAN+rVV10 single point of a slab in our DFT code, 3 runs (20 to 55 atoms): 10 to 43 s each on 16 vCPUs (AMD EPYC)."]}